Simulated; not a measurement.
{"what": "One F atom of 25 eV hits fluorinated monoclinic HfO₂(-111), with 18.3 F per nm², along the normal, as an ion from a plasma would", "aimed_at": "point 1 of an evenly scattered sequence", "series": "Other records change one of the energy, the projectile, the angle, the aim and the surface.", "method": "Born–Oppenheimer dynamics on r²SCAN forces from plane-wave PAW DFT in VASP, at a cutoff of 400 eV, with the PAW files F_GW_new, Hf_sv_GW and O_GW_new, the Γ point, Gaussian smearing of 0.08 eV and no dipole correction. Our script moved the atoms by velocity Verlet, with a varying time step. The slab was relaxed in r²SCAN, to forces of 0.04 eV/Å, and starts at rest, with no thermal or zero-point motion. The F arrives as a neutral atom with 25 eV far from the surface, and stands for an ion that has been neutralised on its way in. It starts spin-polarised, and the total spin is free to change. The atoms at the slab's back are on weak springs, with friction and a mass of at least 16 daltons, so that they take up the shock as a deep solid would. Atoms over 4.6 Å to the side of the first contact have a weaker friction, which takes up what would have spread sideways, unless the projectile has touched them or they're off their sites. Spin-polarised states are tried as atoms come loose. They're also tried every 70 steps while a bond is broken. If a trial's state is lower, and the atom or group that gains the moment is loose, that gets the difference back as motion, having been pulled back by too high a state. Otherwise the difference is lost. Whatever comes clear of the slab is taken out of the cell, and its energy is corrected for the rest of its way by calculating it and the slab apart. The run ends 60 fs after the last atom had 1 eV or was on its way out, or at a limit of time or steps. It goes on for up to 510 fs after the hardest collision while a halogen, or a projectile heavier than He, is driven in and most of the energy is potential, since it may then rebound. If a bond has changed, an atom other than H is over 2 Å from its place, or the slab has gained or lost an atom, it's then relaxed with its back held, which is a sudden quench.", "surface": "The slab was cut from the bulk crystal, with 3 trilayers, of which the lowest is held. Some of the top layer's O were each exchanged for two F, at places that were sought with the learned potential PET-MAD and ranked in r²SCAN+rVV10. That layer is an oxyfluoride, with about a quarter of the F below the surface. Its back has the same ending, which is held too. The cell is Hf₃₆O₄₈F₄₈, over 131 Å², and 10.8 Å thick. Here only 45 atoms count as its back, and the rest are free.", "known_errors": "This is one trajectory, and no yield or mean. The first collision changes smoothly with the aim and the energy, but what leaves and what damage stays can change wholly with a shift of a few tenths of an Å, as a real surface's vibrations would bring. The surface is undamaged, where one under a plasma is soon disordered. The electrons stay in their ground state, so an ion's neutralisation energy and any heating of the electrons are left out. Along the part of its path that lies no more than 1 Å outside the slab, Lindhard and Scharff's formula puts the projectile's loss to them at 2.8 eV (11% of its energy), which is only a rough guide for so slow an atom, and ignores the slab's gap, which should lessen it. The usual cells' sizes and frictions were tested with the learned potential NEP89 and a ZBL repulsion, on 780 impacts of Ar at 25 to 75 eV on 13 surfaces, against cells of about 800 to 1,500 atoms, which for the amorphous ones were wider but no deeper. The projectile's fate was the same in 97%, and the energy that it kept differed by a mean 0.4% of the impact's. Where either cell lost an atom off its top, both lost as many in about 70%. The counts of broken bonds differed by 28% of their mean. This sort of impact hasn't been checked against measurements.", "depths": "Depths count down from the host's top, which is the highest atom of its own elements in the slab at rest, outside any loose molecule, and are negative above that. Bonds are judged by distance.", "first_atoms_near_the_line_of_flight_in_r²SCAN": [{"atom": "F", "depth_Å": -0.96, "off_the_line_by_Å": 1.14, "bonded_to": "2 Hf", "its_shortest_bond_Å": 2.0, "Bader_charge_e": -0.71}, {"atom": "Hf", "depth_Å": 0.48, "off_the_line_by_Å": 1.3, "bonded_to": "3 O and 4 F", "its_shortest_bond_Å": 1.96, "Bader_charge_e": 2.69}, {"atom": "O", "depth_Å": 0.09, "off_the_line_by_Å": 1.92, "bonded_to": "3 Hf", "its_shortest_bond_Å": 1.96, "Bader_charge_e": -1.25}, {"atom": "F", "depth_Å": 1.08, "off_the_line_by_Å": 0.93, "bonded_to": "3 Hf", "its_shortest_bond_Å": 2.13, "Bader_charge_e": -0.78}], "the_trajectory_in_r²SCAN": {"fs": 252, "steps": 158, "the_projectile's_greatest_depth_Å": 2.31, "its_closest_approaches_Å": {"F": 1.37, "Hf": 1.71, "O": 1.35}, "greatest_kinetic_energy_of_one_of_the_slab's_atoms_eV": {"O": {"in_the_trajectory": 8.96, "from_a_head-on_collision_of_two_free_atoms": 24.82}, "Hf": {"in_the_trajectory": 0.66, "from_a_head-on_collision_of_two_free_atoms": 8.69}, "F": {"in_the_trajectory": 4.02, "from_a_head-on_collision_of_two_free_atoms": 25.0}}, "where_the_energy_is_at_the_end_eV": {"the_motion_of_all_that_left": 0.0, "the_motion_of_all_that_stayed": 9.58, "potential_energy": 8.49, "taken_up_by_friction": 7.36, "lost_by_the_total's_error": -0.44}, "some_steps": {"columns": ["fs", "the projectile's depth, Å", "its kinetic energy, eV", "its nearest atom, Å", "the slab's kinetic energy, eV", "the potential energy, eV"], "rows": [[0.6, -3.54, 25.03, "F 2.82", 0.0, -0.03], [4.5, -2.91, 25.06, "F 2.26", 0.0, -0.07], [8.5, -2.28, 24.61, "F 1.75", 0.0, 0.37], [12.6, -1.65, 21.17, "F 1.39", 0.45, 3.38], [17.0, -1.05, 19.35, "F 1.53", 3.41, 2.23], [21.6, -0.47, 16.81, "O 1.76", 4.22, 3.98], [26.7, 0.08, 13.28, "O 1.61", 4.25, 7.48], [32.2, 0.6, 11.76, "O 1.75", 5.29, 7.96], [39.6, 1.19, 5.0, "O 1.35", 8.49, 11.55], [93.7, 1.92, 0.6, "F 2.05", 8.93, 14.77], [177.8, 1.31, 0.28, "Hf 1.97", 10.21, 10.37], [239.6, 1.87, 0.3, "Hf 2.08", 8.69, 9.6]]}}, "the_hardest_collision": {"about": "The step with the greatest force on the projectile, before anything had left. Its potential energy counts from the slab at rest and the projectile far away, and is a single point in each method on r²SCAN's structures.", "fs": 39.6, "depth_Å": 1.19, "nearest_atom": "O", "distance_Å": 1.35, "r²SCAN_force_eV_per_Å": 19.7, "the_projectile's_kinetic_energy_eV": 5.0, "potential_energy_eV": {"r²SCAN": 11.55, "r²SCAN+rVV10": 11.36, "PBEsol": 10.45, "RPBE": 12.11}, "the_methods'_spread": "1.66 eV, which is 7% of the impact's energy"}, "afterwards": {"about": "The slab was relaxed in r²SCAN to forces of 0.06 eV/Å, which can leave a few tenths of an eV of strain. The lasting energy is that of this slab over the untouched slab's and the free projectile's. The other methods' are single points on r²SCAN's structures.", "lasting_energy_eV (negative is downhill)": {"r²SCAN": -0.63, "r²SCAN+rVV10": -0.67, "PBEsol": -0.92, "RPBE": -0.62}, "methods_on_its_sign": "they agree", "starting_places_with_no_like_atom_within_1_Å": "1 O and 3 F", "net_moment_before_and_after_μB": [0.0, 1.0], "the_projectile's_place": "0.42 0.86 -1.84", "the_furthest_moves_of_over_1_Å": ["F from 0.22 -1.12 0.96 to 1.10 -2.38 1.93", "F from 1.84 -3.21 1.19 to 3.22 -3.79 1.38", "O from 0.46 2.26 -1.71 to 0.39 3.48 -2.39", "F from 0.90 -0.24 -1.08 to 1.09 -0.43 -0.02"]}, "starting_structure": {"about": "36 atoms at and beneath the first contact, relaxed in r²SCAN. All places are in Cartesian Å, with x and y from the aim, and z from the host's top. The line of flight crosses x = y = 0 at z = 3.78.", "cell": [[11.87, 0.0, 0.0], [-4.945, 11.033, 0.0], [0.0, 0.0, 24.8]], "r²SCAN_gap_on_these_k-points_eV": 5.22, "atoms": ["F -0.35 3.53 1.78", "F -1.01 -3.82 1.78", "F 1.84 -3.21 1.19", "F -3.76 0.47 1.19", "F 0.22 -1.12 0.96", "F 2.80 -0.61 0.89", "F -2.80 3.07 0.89", "F 1.07 1.84 0.64", "F -2.29 -2.15 0.33", "F 3.97 1.53 0.33", "Hf -0.69 3.01 0.00", "Hf -1.35 -4.34 0.00", "O -1.52 1.18 -0.09", "Hf 1.99 -2.06 -0.30", "Hf -3.61 1.62 -0.29", "Hf -1.10 -0.69 -0.48", "F -0.04 -2.76 -0.73", "F 0.62 4.60 -0.72", "Hf 2.21 1.47 -0.98", "Hf -4.06 -2.20 -0.98", "F 0.90 -0.24 -1.08", "O -3.17 -0.35 -1.21", "O 3.09 3.33 -1.21", "O 2.43 -4.02 -1.21", "O 3.35 -0.26 -1.43", "O -2.25 3.42 -1.43", "O 0.46 2.26 -1.71", "O -1.10 -1.10 -2.42", "O 1.71 -2.06 -2.73", "O 2.50 1.56 -3.08", "Hf -2.79 -0.16 -3.35", "O -1.51 1.39 -3.54", "Hf 2.99 -0.50 -3.55", "Hf 0.44 2.02 -3.77", "Hf -0.03 -2.00 -3.97", "O 0.94 -0.04 -4.25"]}, "run_times": ["r²SCAN relaxation in VASP (132 atoms): 1,731 s on 32 vCPUs (AMD EPYC).", "single points of a free atom or molecule in VASP, in several spin states (r²SCAN) (1 atoms): 80 s on 16 vCPUs (AMD EPYC).", "a leg of a r²SCAN trajectory in VASP, 5 runs (133 atoms): 5,060 to 7,743 s each on 32 vCPUs (AMD EPYC, Intel Xeon).", "single points in VASP (r²SCAN, r²SCAN+rVV10, PBEsol, RPBE), 3 runs (132 to 133 atoms): 383 to 1,090 s each on 32 vCPUs (AMD EPYC, Intel Xeon).", "single points of a free atom or molecule in VASP, in several spin states (r²SCAN, r²SCAN+rVV10, PBEsol, RPBE) (1 atoms): 267 s on 16 vCPUs (AMD EPYC).", "r²SCAN relaxation in VASP, after an impact (133 atoms): 3,929 s on 32 vCPUs (AMD EPYC).", "r²SCAN single point in VASP, with Bader's charges by critic2 (132 atoms): 262 s on 32 vCPUs (AMD EPYC)."]}